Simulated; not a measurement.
{"formula": "Mn3P", "space_group": "Cmcm", "property": "magnetic ground state among collinear orders", "method": {"name": "r²SCAN", "program": "dft", "known_error": "On metals of V to Ni other than oxides and halides in our tests, it told rightly whether a magnet has a net moment or is an antiferromagnet in 82 of 96, made strong magnets' net moments 14% too large on average, and gave moments to 13 of 22 that have no magnetic order. Its competing phases and elements may have used any of our builds. Put on one zero, their energies agreed within 0.13 meV per atom in nine of ten, but about one magnetic run in fifty ended in another state."}, "notes": ["The moments are spins alone, and a site's is that within a sphere whose radius is about 0.4 of its atom's shortest bond.", "A label such as Mn1 counts that element's sites, in the structure's order.", "Plain r²SCAN's moments in the antiferromagnetic metals that we tested were about right where the measured ones are large, but 1 to 2 μB too high where those are about 2 μB or less. Plain r²SCAN also gives moments, small or large, to many metals that have no magnetic order.", "r²SCAN's large moments on Mn made several metals' volumes over 5% too large in our tests."], "caution": "Some of these results are doubtful; see the notes after them.", "values": {"magnetic_order": "antiferromagnetic", "kind_of_order_is_decided_in_this_method": true, "net_moment_μB_per_formula_unit": 0.0, "site_moments_μB": {"Mn1": [2.59, -2.59], "Mn2": [2.51, -2.51], "Mn3": [3.55, -3.55], "P": [0.05, -0.05]}, "list_of_orders": [{"order": "the ground state's order (spins opposed in none of the bridged Mn1–Mn2 pairs at 2.56 Å, all of the Mn2–Mn2 pairs at 2.56 Å, all of the Mn1–Mn3 pairs at 2.78 Å and all of the Mn3–Mn3 pairs at 3.14 Å)", "energy_meV_per_magnetic_atom": -245}, {"order": "spins opposed in none of the bridged Mn1–Mn2 pairs at 2.56 Å, all of the Mn2–Mn2 pairs at 2.56 Å, all of the Mn1–Mn3 pairs at 2.78 Å and none of the Mn3–Mn3 pairs at 3.14 Å", "energy_meV_per_magnetic_atom": -212}, {"order": "spins opposed in none of the bridged Mn1–Mn2 pairs at 2.56 Å, all of the Mn2–Mn2 pairs at 2.56 Å, none of the Mn1–Mn3 pairs at 2.78 Å and all of the Mn3–Mn3 pairs at 3.14 Å", "energy_meV_per_magnetic_atom": -200}, {"order": "spins opposed in all of the bridged Mn1–Mn2 pairs at 2.56 Å, all of the Mn2–Mn2 pairs at 2.56 Å, none of the Mn1–Mn3 pairs at 2.78 Å and all of the Mn3–Mn3 pairs at 3.14 Å", "energy_meV_per_magnetic_atom": -142}, {"order": "parallel spins", "energy_meV_per_magnetic_atom": 0}]}, "structure": {"cell": {"a": 3.616, "b": 15.778, "c": 3.618}, "sites": [["Mn", "4c", 0, 0.0582, 0.25], ["Mn", "4c", 0, 0.4424, 0.25], ["Mn", "4c", 0, 0.692, 0.25], ["P", "4c", 0, 0.8422, 0.25]], "relaxed_in": "r²SCAN", "starting_structure": "a guess, made by putting other elements into another crystal's structure, and relaxing or resizing it with learned potentials"}, "ground_state": {"method": "r²SCAN", "program": "dft", "energy_above_hull_meV_per_atom": 2}, "notes_on_the_results": {"notes": ["By their coarse meshes of k-points, the list's energies can be several meV off.", "Spins are opposed in 1/3 of the Mn1–Mn2 pairs at 2.56 Å and in all of the Mn2–Mn2 pairs at 2.56 Å. The spins form alternating (010) layers, 1.8 to 2.1 Å apart.", "This is the lowest state found from 56 collinear starts. The list's distances and energies, per Mn, are from rougher runs with fewer k-points, on one structure close to the final one. With the two compared states relaxed and with the full k-points, this state lies 111 meV per Mn below the state that parallel spins led to. Some spins of a parallel start turned over by themselves, so there is no relaxed parallel state to compare with. The list leaves out further states, from −134 up."]}}